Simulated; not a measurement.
{"subject": "Segregation of Cl to the Σ11 (113)[1-10] symmetric tilt boundary of Cu (fcc)", "series": ["Guests at the Σ11 (113)[1-10] symmetric tilt boundary of Cu (fcc), in which the guest changes", "Cl at the grain boundaries of Cu (fcc), in which the boundary changes", "Cl at the Σ11 (113)[1-10] symmetric tilt boundary of fcc metals, in which the host changes"], "method": "Plane-wave PAW r²SCAN, at a cutoff of 450 eV, with no spin–orbit coupling, zero-point energy or entropy. The periodic cell has 176 sites and one guest for every 0.85 nm² of the boundary, 9.8 Å from its images. Its size is fixed, and its second boundary, whose atoms are held, is 12.0 Å away. The learned potential PET-MAD proposed forms at the boundary from 47 starts. r²SCAN relaxed 6 of those forms, mostly the likeliest to be lowest. The perfect crystal, in a cell of 108 sites, was searched likewise. The starts had the guest both on sites and in holes, and an atom that it replaces goes to the perfect crystal. A guest beside a vacancy wasn't tried, and a large one may lie lower there. Relaxations ran to 0.015 eV/Å, looser than the program's default, on 4 k-points with a Gaussian smearing of 0.25 eV. Each energy is a single point on 30 k-points, at a smearing of 0.15 eV, with a search for lower electronic states, extrapolated to no smearing. In those the program solves a few k-points and interpolates to the rest, which isn't its default, and the search's trials take a coarser mesh. The other cells' meshes are about as dense. The other methods are such single points on r²SCAN's lowest structures, scaled to their own volume of Cu: PBEsol (390 eV, lengths × 0.9964) and RPBE (390 eV, lengths × 1.0269). Neighbours are an element's atoms up to 1.25 times as far as its nearest. A segregation energy is a form's energy less that of the guest's lowest form in the perfect crystal, so a negative one means that the boundary binds it. Whether the guest would dissolve or precipitate isn't tested.", "known_errors": "In our tests on 14 cases in metals, twice the area moved the lowest segregation energy by 0.04 eV on average (6% of the mean size, and at most 0.20 eV), and the change in the work of separation by 0.05 eV on average (5% of the mean size, and at most 0.39 eV). Harder searches on other potentials found a form over 0.05 eV lower, in the bulk or at the boundary, in none of 40 random cases, and on the faces in 1 of 40.", "lab_check": "This sort missed its lab check, of segregation energies in metals. Differences between guests' enthalpies in one metal were off by 0.43 eV, or 139% of their measured size. The median of three of our higher-energy boundaries stood for a polycrystal. Ours is the lowest site's energy at 0 K, while a measurement is made hot, and averages over many sites.", "clean_boundary": {"method": "r²SCAN", "crystal": "fcc", "sigma": 11, "disorientation_deg": 50.48, "energy_J_m2": 0.348, "excess_volume_A": 0.14, "work_of_separation_J_m2": 3.36, "roomiest_hole_radius_A": 1.92, "roomiest_hole_radius_in_the_bulk_A": 1.79, "repeat_in_coincidence_cells": 1, "found_by": "A search of 2,376 trials on interatomic potentials, ranked by the learned PET-MAD, varied the grains' slide, the boundary's number of atoms and its repeat, at the crystal's composition. r²SCAN relaxed the lowest candidates, and this is the lowest of those that ended soundly, or the simplest that ties with it."}, "in_the_perfect_crystal": [{"form": "in place of Cu", "r²SCAN": {"site_without_the_guest": {"neighbours": "12 Cu at a mean 2.53 Å", "Voronoi_volume_A3": 11.4}, "guest_to_neighbours_A": {"Cu": [2.61, 2.61, 2.61, 2.61, 2.61, 2.61, 2.61, 2.61, 2.61, 2.61, 2.61, 2.62]}, "guest_Voronoi_volume_A3": 12.6, "largest_move_of_the_host_A": 0.09, "guest_Bader_charge_e": -0.61}}], "at_the_boundary": [{"form": "in place of Cu, 1.2 Å from the plane", "such_places_per_nm2": 18.87, "r²SCAN": {"site_without_the_guest": {"neighbours": "11 Cu at a mean 2.52 Å", "Voronoi_volume_A3": 11.8}, "guest_to_neighbours_A": {"Cu": [2.34, 2.48, 2.49, 2.5, 2.61, 2.65, 2.7, 2.72, 2.78, 2.82, 2.84]}, "guest_Voronoi_volume_A3": 13.2, "largest_move_of_the_host_A": 0.17, "guest_Bader_charge_e": -0.61, "segregation_energy_eV": -0.51}}, {"form": "in place of Cu, on the plane (the roomiest site)", "such_places_per_nm2": 9.43, "r²SCAN": {"site_without_the_guest": {"neighbours": "12 Cu at a mean 2.57 Å", "Voronoi_volume_A3": 12.1}, "guest_to_neighbours_A": {"Cu": [2.44, 2.45, 2.61, 2.62, 2.63, 2.63, 2.64, 2.64, 2.86, 2.87, 2.87, 2.87]}, "guest_Voronoi_volume_A3": 13.5, "largest_move_of_the_host_A": 0.12, "guest_Bader_charge_e": -0.59, "segregation_energy_eV": -0.38}}, {"form": "in place of Cu, 2.2 Å from the plane", "such_places_per_nm2": 18.87, "r²SCAN": {"site_without_the_guest": {"neighbours": "12 Cu at a mean 2.53 Å", "Voronoi_volume_A3": 11.5}, "guest_off_that_site_A": 0.41, "guest_to_neighbours_A": {"Cu": [2.41, 2.42, 2.43, 2.43, 2.56, 2.63, 2.64, 2.73, 2.88, 2.88, 2.93, 2.93]}, "guest_Voronoi_volume_A3": 12.9, "largest_move_of_the_host_A": 0.17, "guest_Bader_charge_e": -0.62, "segregation_energy_eV": -0.18}}, {"form": "in place of Cu, 3.3 Å from the plane (the tightest site)", "such_places_per_nm2": 18.87, "r²SCAN": {"site_without_the_guest": {"neighbours": "12 Cu at a mean 2.52 Å", "Voronoi_volume_A3": 11.4}, "guest_to_neighbours_A": {"Cu": [2.54, 2.6, 2.6, 2.6, 2.6, 2.6, 2.6, 2.61, 2.61, 2.65, 2.65, 2.69]}, "guest_Voronoi_volume_A3": 12.6, "largest_move_of_the_host_A": 0.11, "guest_Bader_charge_e": -0.61, "segregation_energy_eV": 0.0}}, {"form": "interstitial, on the plane", "such_places_per_nm2": 9.43, "r²SCAN": {"nearest_site_of_the_clean_cell_A": 1.88, "guest_to_neighbours_A": {"Cu": [2.23, 2.23, 2.23, 2.23, 2.23, 2.24, 2.56, 2.57]}, "guest_Voronoi_volume_A3": 10.1, "largest_move_of_the_host_A": 0.37, "guest_Bader_charge_e": -0.72, "segregation_energy_eV": 0.86}}, {"form": "near a site of Cu, whose atom it has pushed into a hole, 1.3 Å from the plane", "such_places_per_nm2": 18.87, "r²SCAN": {"site_without_the_guest": {"neighbours": "11 Cu at a mean 2.52 Å", "Voronoi_volume_A3": 11.8}, "guest_off_that_site_A": 0.75, "guest_to_neighbours_A": {"Cu": [2.18, 2.23, 2.28, 2.32, 2.34]}, "guest_Voronoi_volume_A3": 12.0, "largest_move_of_the_host_but_for_the_pushed_atom_A": 0.43, "guest_Bader_charge_e": -0.63, "segregation_energy_eV": 1.18}}], "lowest_form": {"segregation_energy_eV": {"r²SCAN": -0.51, "PBEsol": -0.46, "RPBE": -0.42}, "agreement": "The methods agree on the sign. In r²SCAN, PBEsol and RPBE the boundary binds the guest. They span 0.09 eV, or 18% of the largest."}, "cohesion": {"method": "The cell is parted at the weakest cut that was found for the clean boundary (others may be as weak) by 13 Å of vacuum, with a dipole correction, and relaxed. The change in the work of separation is the guest's energy on the faces less that in its lowest form at the boundary (Rice and Wang's measure), so a positive one strengthens it and a negative one embrittles it. This is ideal brittle parting, with no plasticity, and it matters only as far as the guest gathers there. r²SCAN relaxed 3 of the potential's forms on the faces.", "lab_check": "This sort passed its lab check, of the sign of a guest's effect on cohesion in metals. Most of those measurements are loose, and the size of the change is unchecked.", "with_the_guest_in_its_lowest_form_on_or_just_under_either_face": {"form": "added, 1.9 Å beyond the outermost plane of a face", "r²SCAN": {"guest_to_neighbours_A": {"Cu": [2.23, 2.23]}, "largest_move_of_the_host_A": 0.13, "guest_Bader_charge_e": -0.57, "change_in_work_function_eV": 0.43, "segregation_energy_eV": -4.12}, "change_in_work_of_separation_eV_per_guest": {"r²SCAN": -3.62, "PBEsol": -3.4, "RPBE": -3.35}, "at_this_coverage": {"r²SCAN": {"J_m2": -0.68, "percent_of_the_clean_work": -20.4}}, "agreement": "The methods agree on the sign. In r²SCAN, PBEsol and RPBE it lowers the work of separation of the boundary. They span 0.27 eV, or 7% of the largest."}, "with_the_guest_left_where_that_cut_finds_it": {"form": "1.9 Å beyond the outermost plane of a face, with one Cu site left empty on the other face", "r²SCAN": {"site_without_the_guest": {"neighbours": "7 Cu at a mean 2.48 Å"}, "guest_to_neighbours_A": {"Cu": [2.23, 2.23]}, "largest_move_of_the_host_A": 0.13, "guest_Bader_charge_e": -0.57, "change_in_work_function_eV": 0.43, "segregation_energy_eV": -3.84}, "change_in_work_of_separation_eV_per_guest": {"r²SCAN": -3.33, "PBEsol": -3.09, "RPBE": -3.12}, "at_this_coverage": {"r²SCAN": {"J_m2": -0.63, "percent_of_the_clean_work": -18.7}}, "agreement": "The methods agree on the sign. In r²SCAN, PBEsol and RPBE it lowers the work of this parting, which isn't the easiest. They span 0.24 eV, or 7% of the largest."}}, "structure": {"about": "The lowest form at the boundary, relaxed in r²SCAN, in Å, from the guest outwards. The boundary is normal to z.", "cell": [[5.057, -8.386, 0.0], [5.057, 8.386, 0.0], [0.0, 0.0, 24.006]], "atoms": "Cl 0.00 0.00 0.00; Cu 0.02 -0.26 2.33; Cu -1.30 1.76 -1.17; Cu 0.03 2.21 1.14; Cu 1.34 1.76 -1.17; Cu -2.60 -0.22 -0.12; Cu 2.64 -0.23 -0.12; Cu -1.28 -0.60 -2.30; Cu 1.32 -0.60 -2.30; Cu 0.02 -2.53 -1.15; Cu -1.29 -2.24 1.12; Cu 1.34 -2.24 1.12; Cu -2.53 -0.23 2.29; Cu -2.53 2.08 1.10; Cu 2.57 -0.23 2.29; Cu 2.58 2.07 1.09; Cu 0.02 1.33 -3.32; Cu -2.51 -2.49 -1.13; Cu 2.54 -2.49 -1.13; Cu -1.25 1.69 3.29; Cu 1.29 1.69 3.29; Cu 0.02 -2.51 3.31; Cu -1.25 3.99 -0.11; Cu 1.29 3.99 -0.11; Cu 0.02 3.62 -2.25; Cu -3.79 1.71 -1.13; Cu 3.82 1.71 -1.14; Cu -2.51 1.33 -3.32; Cu 2.55 1.33 -3.32; Cu -3.78 -0.58 -2.27; Cu 3.82 -0.59 -2.27; Cu 0.01 -0.96 -4.41; Cu -1.25 -2.87 -3.31; Cu 1.28 -2.87 -3.31; Cu -1.24 -4.42 -0.12; Cu 1.27 -4.42 -0.12; Cu -1.25 -0.60 4.42; Cu 1.29 -0.60 4.41; Cu -1.25 3.99 2.29; Cu 1.31 3.99 2.29; Cu -2.50 -2.50 3.31; Cu 2.55 -2.50 3.31; Cu -2.52 3.62 -2.26; Cu 2.55 3.62 -2.26; Cu -1.22 -4.44 2.30; Cu 1.28 -4.43 2.30; Cu -2.52 -0.97 -4.42; Cu 2.55 -0.97 -4.42; Cu -3.77 1.69 3.30; Cu 0.02 -4.79 -2.27; Cu 3.82 1.69 3.30; Cu -1.25 3.23 -4.41; Cu 1.28 3.23 -4.41; Cu 0.02 1.32 5.46; Cu -1.25 0.94 -5.47; Cu 1.28 0.94 -5.47; Cu 0.02 3.60 4.42; Cu -3.78 -0.60 4.43; Cu 3.82 -0.60 4.43; Cu 0.02 5.90 -1.13; Cu -2.51 1.32 5.47; Cu 2.55 1.32 5.47; Cu -2.51 3.60 4.42; Cu 2.55 3.60 4.42; Cu -1.24 -2.88 5.47; Cu 1.28 -2.88 5.47; Cu 0.01 -3.25 -5.46; Cu 0.03 -6.34 1.09; Cu -1.23 6.25 1.09; Cu 1.28 6.25 1.09; Cu 0.02 -4.80 4.43; Cu -1.25 5.52 -3.31; Cu 1.28 5.52 -3.31; Cu 0.01 -0.98 6.56; Cu -3.78 0.94 -5.47; Cu 3.80 0.94 -5.47; Cu 0.03 5.89 3.30; Cu -1.26 -1.35 -6.56; Cu 1.27 -1.35 -6.56; Cu -2.52 -3.25 -5.46; Cu 2.54 -3.25 -5.46; Cu -1.25 -5.15 -4.41; Cu 1.28 -5.16 -4.41; Cu -2.51 -0.98 6.56; Cu 2.54 -0.98 6.56; Cu 0.01 2.84 -6.56; Cu -1.25 3.21 6.56; Cu 1.28 3.21 6.56; Cu 0.01 5.13 -5.46; Cu -2.52 2.84 -6.56; Cu 2.54 2.84 -6.56; Cu 0.00 0.56 -7.61; Cu -3.79 -1.35 -6.56; Cu 3.80 -1.36 -6.57; Cu -1.25 0.93 7.62; Cu 1.27 0.93 7.62; Cu 0.02 -7.06 -3.32; Cu -1.24 5.51 5.47; Cu 1.28 5.51 5.46; Cu -2.53 0.55 -7.61; Cu 2.53 0.55 -7.61; Cu 0.02 8.17 -0.12; Cu 0.01 -3.26 7.62; Cu -1.25 -5.17 6.57; Cu 1.28 -5.17 6.57; Cu 0.02 8.16 2.28; Cu -1.26 -3.64 -7.60; Cu 1.27 -3.64 -7.60; Cu -3.78 0.93 7.62; Cu 3.80 0.93 7.62; Cu 0.01 -5.55 -6.56; Cu 0.01 7.42 -4.41; Cu -2.52 -3.26 7.62; Cu 2.54 -3.26 7.62; Cu 0.00 -1.74 -8.73; Cu -1.26 -1.36 8.71; Cu 1.27 -1.36 8.71; Cu 0.02 -7.07 5.47; Cu -1.26 4.75 -7.60; Cu 1.27 4.75 -7.60; Cu -1.26 2.45 -8.73; Cu 1.27 2.45 -8.72; Cu 0.01 2.83 8.71; Cu 0.01 5.12 7.62; Cu -2.53 -1.74 -8.73; Cu 2.53 -1.74 -8.73; Cu -2.52 2.83 8.72; Cu 2.54 2.83 8.72; Cu -3.78 -1.36 8.72; Cu 3.80 -1.36 8.72; Cu 0.00 0.55 9.76; Cu 1.26 0.18 -9.73; Cu -1.26 0.18 -9.73; Cu 0.01 7.40 6.57; Cu -2.52 0.55 9.76; Cu 2.53 0.55 9.76; Cu 0.01 -5.56 8.72; Cu 3.79 0.18 -9.73; Cu -3.79 0.18 -9.73; Cu -1.26 -3.65 9.76; Cu 1.27 -3.65 9.76; Cu 0.00 -4.02 -9.73; Cu -1.26 -5.93 -8.73; Cu 1.27 -5.93 -8.73; Cu 0.00 4.37 -9.73; Cu 2.53 -4.02 -9.73; Cu -2.53 -4.02 -9.73; Cu 0.00 -7.83 -7.60; Cu -1.26 4.74 9.76; Cu 1.27 4.74 9.76; Cu 0.00 6.65 -8.73; Cu 0.00 -1.74 10.88; Cu 0.00 2.09 -10.92; Cu 1.26 -2.10 -10.92; Cu -1.26 -2.10 -10.92; Cu -1.26 2.45 10.88; Cu 1.27 2.45 10.88; Cu -2.53 -1.74 10.88; Cu 2.53 -1.74 10.88; Cu 2.53 2.09 -10.92; Cu -2.53 2.10 -10.92; Cu 1.26 0.18 11.89; Cu -1.26 0.18 11.89; Cu -1.26 -5.94 10.88; Cu 1.27 -5.94 10.88; Cu 3.79 0.18 11.89; Cu -3.79 0.18 11.89; Cu 0.00 -7.84 9.76; Cu 0.00 -4.02 11.89; Cu 0.00 -6.29 -10.92; Cu 0.00 4.37 11.89; Cu 1.26 6.29 -10.92; Cu -1.26 6.29 -10.92; Cu 0.00 6.64 10.88; Cu 2.53 -4.02 11.89; Cu -2.53 -4.02 11.89"}, "run_times": ["relaxations with the learned potential PET-MAD, which propose the guest's sites, 3 runs (108 to 176 atoms): 149 to 535 s each on 16 vCPUs (AMD EPYC).", "r²SCAN relaxation, 5 runs (108 to 176 atoms): 95 to 320 s each on 8 vCPUs (AMD EPYC).", "r²SCAN single point, with a search for lower electronic states, in the DFT code, 2 runs (108 to 176 atoms): 354 to 761 s each on 16 vCPUs (AMD EPYC).", "r²SCAN single point, with a search for lower electronic states, in the DFT code, 7 runs (108 to 177 atoms): 31 to 87 s each on one H200.", "PBEsol stresses of the perfect crystal, for its lattice, in the DFT code (1 atoms): 4 s on 16 vCPUs (AMD EPYC).", "PBEsol single point, with a search for lower electronic states, in the DFT code, 2 runs (108 atoms): 428 to 451 s each on 8 vCPUs (AMD EPYC).", "RPBE stresses of the perfect crystal, for its lattice, in the DFT code (1 atoms): 5 s on 16 vCPUs (AMD EPYC).", "RPBE single point, with a search for lower electronic states, in the DFT code, 2 runs (108 atoms): 426 to 662 s each on 8 vCPUs (AMD EPYC).", "r²SCAN relaxation, 6 runs (176 atoms): 10 to 15 s each on one H100.", "r²SCAN relaxation, 5 runs (176 to 177 atoms): 9 to 19 s each on one H200.", "r²SCAN single point, with a search for lower electronic states, in the DFT code, 3 runs (176 to 177 atoms): 59 to 83 s each on one H100.", "PBEsol single point, with a search for lower electronic states, in the DFT code, 4 runs (176 to 177 atoms): 24 to 33 s each on one H200.", "PBEsol single point, with a search for lower electronic states, in the DFT code (176 atoms): 26 s on one H100.", "RPBE single point, with a search for lower electronic states, in the DFT code, 3 runs (176 to 177 atoms): 27 to 33 s each on one H100.", "r²SCAN relaxation (176 atoms): 170 s on 16 vCPUs (AMD EPYC).", "RPBE single point, with a search for lower electronic states, in the DFT code, 2 runs (176 atoms): 33 to 39 s each on one H200."]}